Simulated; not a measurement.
{"reaction": "ScCp2Cl + SiH2 → Sc(SiH2Cl)Cp2", "what": "Insertion in the gas: SiH2 inserts into the Sc–Cl bond.", "abbreviations": {"Cp": "cyclopentadienyl, C5H5"}, "about": "One reaction of two uncharged molecules in the gas. The first is a precursor for atomic layer or chemical vapour deposition, a fragment of one or the product of its earlier exchanges, and the other a co-reactant, etchant, by-product or radical that it may meet. Such reactions run where doses overlap, and are only analogues of those on a surface. The reaction was listed by rule, so the same pair may react faster in another way, and its molecules may never have been made. Each is taken as a monomer, though some, such as BH3 and many of Al's, dimerise. Formulas show which atoms are joined, and no multiple bonds.", "method": {"program": "PySCF 2.15.1, in Gaussian basis sets with density fitting. Elements beyond Kr have scalar-relativistic core potentials, and lighter ones no relativity.", "search": "The learned potential OrbMol-v2 searched each molecule's shapes, conformers and spins. It sought the path from random guesses with the bonds half made, and by drawing the free molecules together, and followed each saddle down on both sides. Isomers of one complex are taken to interconvert freely.", "structures": "The lowest few forms of each molecule and the lowest path's saddles were relaxed in ωB97X-D3(BJ), in def2-TZVP with def2-SVP on C and H. So were that path's intermediates, and the reactants' complex and the deepest one where the potential binds them by over 34 kJ/mol, in one whole spin. That functional also gave the harmonic vibrations (by finite differences), the dipoles, the Mayer bond orders and the Hirshfeld charges, whose free atoms are spherical, spin-restricted Hartree–Fock ones.", "energies": "Single points on those structures in def2-TZVPD, with no counterpoise correction. ωB97M-V is the main method, and each molecule has the spin that is lowest in it. Open shells are unrestricted, and so is a singlet saddle, pair's complex or molecule with a partly filled d shell, where ωB97X-D3(BJ) finds that lower. Those states were tested for stability only in that functional, from which the others start. The d⁰ molecules of Cr, Ru and Os were tested too, unless a doubt says otherwise, but are taken as open shells only where all four functionals prefer that by 8 kJ/mol or more, since exact exchange favours it. Other singlet molecules are restricted and untested. r²SCAN has no exact exchange, and usually puts barriers too low. Spin–orbit coupling is left out, but for the levels of free O, OH and halogen atoms, which are from separate first-order PBE0 runs in our DFT code.", "thermal_terms": "Ideal gases at 1 bar, of rigid rotors with unscaled harmonic vibrations, each in one conformer. The entropy of modes under about 100 cm⁻¹ is damped by Grimme's formula. All the methods share these terms.", "rates": "Transition-state theory from the free reactants over each saddle, with Eckart's tunnelling. That is in series with their meeting, as hard spheres 5 Å across, and with the products' parting, by detailed balance with such a meeting (or for a single product, with its falling apart at kT/h). They're forward rates, in the limit of high pressure, with any complex in a steady state. An error of 10 kJ/mol changes one eightfold at 300 °C. The shared entropies' error can be tenfold too, and isn't in the spread."}, "known_errors": ["Against measurements on small molecules, ωB97M-V missed three of our five marks. Its reaction enthalpies are off by 7 kJ/mol on average (8%) in 27 cases with no transition metal, which passed, and by 20 (24%) in 14 with one, which missed. Its 16 rates of abstraction are off threefold on average, which passed. Its 12 other rates are off twentyfold, and their changes between like cases by 106%, which missed. The worst are its only two of transition metals: Ti(NMe2)4 with NH3 is ten million times too slow, for no known reason, and Fe(CO)4 with H2, which changes spin, 20,000 times too fast. Its 20 activation energies are off by 7 kJ/mol (42%), which missed. In that order CCSD(T), which lacks that Ti case, is off by 6%, 16%, elevenfold, eightfold and 21%. Four more cases have no calculated rate. Nearly all the rates are of silanes and germanes, and none is of Mo, W, Ru, Rh or Ir, nor of an exchange between centres, a silylation, an addition to an oxo or a transfer of O.", "In 47 random cases with a rate, most of them small, a separate search from other random starts gave one over ten times higher in 1 (2%), by 300,000 times, and over ten times lower in 2.", "DFT refines only the potential's lowest saddle for a stage, unless that fails. "], "molecules": {"ScCp2Cl": {"spin": "singlet", "reacting_bonds": ["Sc–Cl 2.37 Å, order 1.00"], "charges_e": ["Sc +0.44"], "dipole_D": 3.62, "symmetry_number": 1}, "SiH2": {"spin": "singlet", "dipole_D": 0.27, "symmetry_number": 2}, "Sc(SiH2Cl)Cp2": {"spin": "singlet", "reacting_bonds": ["Sc–Si 2.63 Å, order 0.70", "Si–Cl 2.22 Å, order 0.75"], "charges_e": ["Sc +0.30", "Si +0.09"], "dipole_D": 2.18, "symmetry_number": 1}}, "the_parted_bond_in_the_product": "Sc–Cl 2.62 Å, order 0.47", "reaction_enthalpy_at_298_K_kJ_mol": {"ωB97M-V": -163.0, "PW6B95-D3(BJ)": -179.4, "PBE0-D3(BJ)": -184.9, "r²SCAN-D4": -185.4, "range": "22.4 kJ/mol, 13% of their mean size", "signs": "agree"}, "of_which_zero_point_kJ_mol": 15.4, "reaction_entropy_at_298_K_J_mol_K": -170.1, "ωB97M-V_reaction_free_energy_at_1_bar_kJ_mol": {"100 °C": -99.4, "200 °C": -82.3, "300 °C": -65.4, "400 °C": -48.6}, "paths": [{"whole_spin": "singlet", "tries": 100, "path": "The lowest found. A lower one may exist.", "stages": [{"no_barrier": "On the potential the free reactants can fall together into the product with no barrier. ωB97X-D3(BJ) single points at 23 places on that approach, from +4 to -204 kJ/mol over those molecules in their lowest spins, show none over 4 kJ/mol, though one between two of them wouldn't show, and that functional and basis tend to bind more than ωB97M-V does."}], "lowest_complexes_found": [{"what": "the reactants' complex", "enthalpy_over_the_free_reactants_at_298_K_kJ_mol": {"ωB97M-V": -102.1, "PW6B95-D3(BJ)": -113.0, "PBE0-D3(BJ)": -128.4, "r²SCAN-D4": -129.6, "range": "27.5 kJ/mol, 23% of their mean size", "signs": "agree"}, "entropy_at_298_K_J_mol_K": -162.1, "parting": ["Sc–Cl 2.33 Å, order 1.04"], "forming": ["Sc–Si 2.65 Å, order 0.80", "Si–Cl 4.06 Å, order 0.00"], "other_bonds_between_the_two": ["C–Si 2.04 Å, order 0.73"], "charge_on_the_first_reactants_atoms_e": 0.08}]}], "rates": {"no_saddle": "The methods enter only by the reaction's free energy, so their agreement says nothing of the rate's error.", "°C": [100, 200, 300, 400], "log10_rate_constant_cm3_per_molecule_and_s": {"hard spheres": [-9.4, -9.3, -9.3, -9.2]}, "ωB97M-V_log10_chance_per_collision": [0.0, 0.0, 0.0, 0.0], "ωB97M-V_limited_at_300_°C_by": "the reactants' meeting, so this is only a ceiling, and the need to line up can make the real rate far lower"}, "doubts": ["A single product has to lose its energy in collisions, so at a reactor's low pressure the rate can be far lower, or the product may fall apart in another way."], "notes_on_the_results": {"doubts": ["In the product the parted bond is only 0.25 Å longer than it was, so some of it remains, as a bridge or as in a σ complex."]}, "run_times": ["search over shapes, conformers and spins, with the learned potential OrbMol-v2, 2 runs (3 to 22 atoms): 13 to 123 s each on 4 vCPUs (AMD EPYC, Intel Xeon).", "ωB97X-D3(BJ) relaxations and vibrations, and single points in four functionals, in PySCF (22 atoms): 3,565 s on 8 vCPUs (AMD EPYC).", "ωB97X-D3(BJ) relaxations and vibrations, and single points in four functionals, in PySCF (3 atoms): 13 s on 4 vCPUs (AMD EPYC).", "search over shapes, conformers and spins, with the learned potential OrbMol-v2 (25 atoms): 165 s on 16 vCPUs (AMD EPYC).", "ωB97X-D3(BJ) relaxations and vibrations, and single points in four functionals, in PySCF (25 atoms): 2,339 s on 16 vCPUs (AMD EPYC).", "search for a reaction's path, with the learned potential OrbMol-v2 (25 atoms): 771 s on 16 vCPUs (AMD EPYC).", "ωB97X-D3(BJ) single points along a path, in PySCF (25 atoms): 460 s on 16 vCPUs (Intel Xeon).", "ωB97X-D3(BJ) relaxation of a complex, its vibrations, and single points in four functionals, in PySCF (25 atoms): 2,774 s on 16 vCPUs (AMD EPYC)."]}